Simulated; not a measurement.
{"material": "P-3m1 GeSb₄Te₇(0001) on I-42m Zr₃GeO₈(001)", "family": "junctions of semiconductors and insulators", "design": {"substrate": "Zr3GeO8", "film": "GeSb4Te7", "fit": 1}, "method": "Our DFT code. r²SCAN+rVV10 with PAW at 480 eV and a dipole correction, on two stoichiometric slabs that meet at one interface, in vacuum. A metal's slab is about 12 Å thick, and another's about 18 to 22 Å, or less in the densest crystals. The learned potential PET-MAD, with D3, thins the strained film, relaxes each slab's far face, and searches the placings of a few stored endings. It moves a magnetic metal, and some other magnets, only as a whole, and those thin as a usual metal does. For up to three pairs of endings, DFT then relaxes up to 6 Å on each side of the interface, with the rest of the film rigid, and the same atoms of each slab alone. The values are those of the pair with the highest work of separation less the cost of its two cuts, which is the potential's less what the bare slabs gain in DFT. Band edges are the unstrained bulk crystals' in HSE06, plus spin–orbit shifts from r²SCAN in VASP where an element is as heavy as Cu (in a magnet, only with Se, Br, Te or I). They are lined up by the atoms' potentials in each slab's middle, and followed to the interface along any field there. Where a metal's carriers enter r²SCAN's own bands, they are read just behind the relaxed atoms. The crystals were relaxed once beforehand in VASP's r²SCAN+rVV10, and PET-MAD ranked their faces.", "check_against_measurements": {"summary": "The valence offsets were compared with published measurements on 103 pairs, whatever face was measured, and the conduction offsets on 40, many of them derived from measured gaps. They were 0.91 and 0.93 eV off (root mean square). Half of the valence offsets were within 0.38 eV, but 19 missed by over 1 eV, and the worst by 3.9 eV. Sorted afterwards, those with a face that is said to be made neutral by a partly filled plane, or with a warning of a field, did no better than predicting no change, and those with a gap of over 6 eV were about 1.2 eV off. The work and the dipole are unchecked. About a fifth of the library was added after this comparison: most of its magnets, ordered alloys and semimetals, every crystal of over 24 atoms, and those with Pr, Nd or a noble gas.", "properties": {"valence offset": {"bar": "missed, with a mean error in a change of 0.92 eV, against a bar of 0.35 and 1.76 for predicting no change", "least_change_taken_as_resolved": "0.95 eV"}, "conduction offset": {"bar": "missed, with a mean error in a change of 0.70 eV, against a bar of 0.35 and 1.42 for predicting no change", "least_change_taken_as_resolved": "0.95 eV"}}}, "known_limit": "Our DFT code often warns that a k-mesh, which is shifted off Γ, lacks the crystal's symmetry. For 107 bulk crystals with that warning, the HSE06 gaps were within 0.1 eV of VASP's. Its effect on the slabs is untested.", "no_result": "The band edges of bulk GeSb₄Te₇ couldn't be calculated, so no DFT was run on the interface. The electrons did not reach self-consistency.", "run_times": ["structure search with the learned potential PET-MAD and D3 (204 atoms): 601 s on 16 vCPUs (AMD EPYC).", "r²SCAN+rVV10 potentials and edges of a bulk crystal in our DFT code, 2 runs (12 atoms): 9 to 17 s each on 16 vCPUs (AMD EPYC, Intel Xeon).", "HSE06 band edges of a bulk crystal in our DFT code, 2 runs (12 atoms): 13 to 36 s each on 16 vCPUs (AMD EPYC)."]}